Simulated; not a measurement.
{"formula": "Pt4B", "space_group": "R-3m", "property": "pair of antisites", "of": {"defect": "B and Pt on each other's sites", "charge": 0}, "method": {"name": "r²SCAN supercell, relaxed in a fixed cell", "program": "dft", "known_error": "It wasn't checked against measurement; in our tests larger cells changed it by up to 0.52 eV, and may change it by more where the two atoms aren't neighbours or leave their sites."}, "notes": ["DFT relaxed at least one pair, and any others may have been relaxed only by a learned potential (PET-OMat).", "The values leave out spin–orbit coupling."], "values": {"energy_to_exchange_two_nearby_atoms_eV": null}, "structure": {"cell": {"a": 5.558, "c": 15.843}, "sites": [["Pt", "6c", 0, 0, 0.0873], ["Pt", "18h", 0.1663, 0.8337, 0.2427], ["B", "6c", 0, 0, 0.3344]], "relaxed_in": "r²SCAN", "starting_structure": "a guess, made by putting other elements into another crystal's structure, and relaxing or resizing it with learned potentials"}, "ground_state": {"method": "r²SCAN", "program": "dft", "energy_above_hull_meV_per_atom": 25, "magnetic_order": "none"}, "notes_on_the_results": {"notes": ["Its energy isn't settled. No pair that was calculated stays exchanged: on relaxing, an atom goes back to its own site, or to another site of its element, or a like atom takes the site that it left.", "The remaining notes are on the crystal's structure and ground state.", "Another structure of this formula, one from our own calculations in space group Pmma, lies 8 meV per atom below the crystal."]}, "run_times": {"this_property": ["The learned potential PET-OMat, relaxations of a supercell with an antisite pair, 2 runs (60 atoms, 5 defect positions): 53 s to 2.1 min each on 16 vCPUs (AMD EPYC).", "r²SCAN relaxation in a fixed cell, 16 runs (60 atoms, 3×3×3 k-mesh): from 96 s (4 steps) to 10 min (21 steps) on 16 vCPUs (Intel Xeon), summing to 52 min.", "r²SCAN single point, 33 runs: from 38 s (10 atoms, 1,080 k-points) to 4.6 min (60 atoms, 3×3×3 k-mesh, spin-polarised) on 16 vCPUs (Intel Xeon), summing to 1.9 h.", "r²SCAN single point (10 atoms, 162 k-points): 47 s on 4 vCPUs (Intel Xeon).", "Together these used 45 vCPU-hours.", "Its runs, timed or not, include those on the perfect crystal."]}}